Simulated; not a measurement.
{"series": "Paramagnetic pairs with a vacancy of In in zinc-blende InP, at the charge 0", "what_changes": "its partner (a small v is a vacancy)", "about": "These values are gathered from the members' own records, and the series may have further members that aren't given here. A pair of members is compared in the methods that have both. The methods disagree on it if two put it in opposite orders, each by more than any stated margin, and it's otherwise too close to tell if one is within that margin. Signs are counted likewise. A percentage is null where the mean size is within the margin. Agreement between methods doesn't show that they're right.", "quantities": [{"quantity": "the principal hyperfine coupling of ¹¹⁵In, for the shell and along the axis where it's largest in HSE06, in MHz", "methods_and_checks": ["These are calculated by DFT in VASP, in HSE06, a dielectric-dependent PBE0, r²SCAN and PBEsol, all at HSE06's static structure, with no spin–orbit coupling. Even in the hybrids, a small isotropic part can be off by tens of per cent or more for that reason, as each record's tests on radicals show. Each cell has one k-point. For the same spin density a coupling goes as 1/S. Against measured couplings, HSE06's median error in size was 7% for nuclei other than transition-metal guests' own, which passed our check, and 39% for those, which missed it: d³ and d⁵ ions were too small, and the d⁷ and d⁸ ions of Co, Ni and Cu too large."], "members": [{"member": "P_In, S = 1/2", "note": "perhaps not the lowest state", "HSE06": -104.0, "DD-PBE0": -92.5, "r²SCAN": -88.4, "PBEsol": -74.1}, {"member": "S_P, S = 1", "note": "another state is close", "HSE06": -56.7, "DD-PBE0": -51.4, "r²SCAN": -49.8, "PBEsol": -41.9}], "agreement": {"margin": 1.0, "all methods": {"on_each_member's_sign": {"agree": 2, "disagree": 0}, "on_each_pair's_order": {"agree": 1, "disagree": 0}}, "DD-PBE0 against HSE06": {"on_each_member's_sign": {"agree": 2, "disagree": 0}, "on_each_pair's_order": {"agree": 1, "disagree": 0}, "mean_difference": 8.4, "mean_absolute_difference_as_percent_of_the_mean_size": 10.5, "mean_absolute_difference_in_changes_between_members_as_percent_of_their_mean_size": 13.1}, "r²SCAN against HSE06": {"on_each_member's_sign": {"agree": 2, "disagree": 0}, "on_each_pair's_order": {"agree": 1, "disagree": 0}, "mean_difference": 11.2, "mean_absolute_difference_as_percent_of_the_mean_size": 14.0, "mean_absolute_difference_in_changes_between_members_as_percent_of_their_mean_size": 18.4}, "PBEsol against HSE06": {"on_each_member's_sign": {"agree": 2, "disagree": 0}, "on_each_pair's_order": {"agree": 1, "disagree": 0}, "mean_difference": 22.4, "mean_absolute_difference_as_percent_of_the_mean_size": 27.8, "mean_absolute_difference_in_changes_between_members_as_percent_of_their_mean_size": 31.9}}}, {"quantity": "the principal hyperfine coupling of ³¹P, for the shell and along the axis where it's largest in HSE06, in MHz", "methods_and_checks": ["These are calculated by DFT in VASP, in HSE06, a dielectric-dependent PBE0, r²SCAN and PBEsol, all at HSE06's static structure, with no spin–orbit coupling. Even in the hybrids, a small isotropic part can be off by tens of per cent or more for that reason, as each record's tests on radicals show. Each cell has one k-point. For the same spin density a coupling goes as 1/S. Against measured couplings, HSE06's median error in size was 7% for nuclei other than transition-metal guests' own, which passed our check, and 39% for those, which missed it: d³ and d⁵ ions were too small, and the d⁷ and d⁸ ions of Co, Ni and Cu too large."], "members": [{"member": "P_In, S = 1/2", "note": "perhaps not the lowest state", "HSE06": 763.0, "DD-PBE0": 670.0, "r²SCAN": 822.0, "PBEsol": 596.0}, {"member": "S_P, S = 1", "note": "another state is close", "HSE06": 369.0, "DD-PBE0": 325.0, "r²SCAN": 401.0, "PBEsol": 291.0}], "agreement": {"margin": 1.0, "all methods": {"on_each_member's_sign": {"agree": 2, "disagree": 0}, "on_each_pair's_order": {"agree": 1, "disagree": 0}}, "DD-PBE0 against HSE06": {"on_each_member's_sign": {"agree": 2, "disagree": 0}, "on_each_pair's_order": {"agree": 1, "disagree": 0}, "mean_difference": -68.5, "mean_absolute_difference_as_percent_of_the_mean_size": 12.1, "mean_absolute_difference_in_changes_between_members_as_percent_of_their_mean_size": 12.4}, "r²SCAN against HSE06": {"on_each_member's_sign": {"agree": 2, "disagree": 0}, "on_each_pair's_order": {"agree": 1, "disagree": 0}, "mean_difference": 45.5, "mean_absolute_difference_as_percent_of_the_mean_size": 8.0, "mean_absolute_difference_in_changes_between_members_as_percent_of_their_mean_size": 6.9}, "PBEsol against HSE06": {"on_each_member's_sign": {"agree": 2, "disagree": 0}, "on_each_pair's_order": {"agree": 1, "disagree": 0}, "mean_difference": -122.0, "mean_absolute_difference_as_percent_of_the_mean_size": 21.6, "mean_absolute_difference_in_changes_between_members_as_percent_of_their_mean_size": 22.6}}}]}